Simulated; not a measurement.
{"material": "amorphous Si₇₉Y₁₁Sr₁₀ oxide", "family": "silicate, aluminate and oxynitride glasses", "design": {"Al": 0, "Mg": 0, "Sr": 10, "La": 0, "Y": 11, "Sc": 0, "Ta": 0, "Ti": 0, "nitrogen": 0}, "nominal_atomic_percent": {"Si": 27.77, "Y": 3.87, "Sr": 3.52, "O": 64.85}, "method": "One small cell of this glass, which a learned potential quenched from the melt. r²SCAN in the DFT code relaxed the atoms without spin, in a cell whose volume the potential had set, and HSE06 was run on the result. A gap lies between a cell's highest filled and lowest empty levels at Γ, so tail and defect states count. The formation energy is from the elements' crystals and O₂ and N₂ molecules, with no correction. The quench is many orders of magnitude faster than any real melt's, and the glass has no hydrogen or pores, so a deposited film may be denser or lighter. This composition may crystallise or unmix when it is really melted.", "check_against_measurements": "None of these values has been checked against measurements.", "atoms_in_the_cell": {"O": 53, "Si": 22, "Sr": 3, "Y": 4}, "shows_crystalline_order": false, "formation_energy_ev_per_atom": -3.09, "r2scan_gap_ev": 4.835, "hse06_gap_ev": 5.887, "relaxation": {"converged": true, "steps": 9, "energy_change_ev": -0.115, "largest_force_left_ev_per_angstrom": 0.053}, "structure_from_the_learned_potential": {"cubic_cell_side_angstrom": 10.733, "positions_angstrom": {"O": [[10.194, 1.353, 1.542], [5.782, 10.244, 3.655], [2.642, 10.511, 10.562], [2.742, 9.674, 5.331], [0.831, 3.115, 0.005], [8.301, 9.519, 3.685], [4.593, 10.06, 7.245], [9.727, 3.94, 1.602], [6.132, 2.522, 2.591], [6.934, 9.718, 8.61], [4.331, 1.099, 1.264], [0.451, 9.535, 3.892], [4.343, 7.038, 7.736], [1.985, 5.34, 3.398], [8.104, 7.356, 8.62], [6.825, 9.481, 5.995], [3.421, 6.242, 5.486], [5.587, 2.596, 5.162], [2.452, 7.857, 3.485], [10.446, 6.531, 1.706], [9.307, 5.669, 10.315], [3.265, 4.032, 0.383], [0.78, 0.609, 8.932], [5.778, 7.707, 9.907], [2.572, 10.376, 2.61], [1.81, 3.375, 5.143], [2.193, 9.32, 8.036], [10.531, 1.66, 5.022], [0.498, 9.058, 10.218], [6.563, 1.13, 7.152], [6.957, 0.661, 0.868], [7.809, 3.333, 6.28], [3.056, 7.262, 9.945], [0.026, 6.946, 8.527], [5.357, 5.34, 1.377], [0.987, 6.869, 5.491], [6.24, 7.307, 3.059], [10.1, 4.259, 5.507], [7.92, 5.682, 1.971], [1.283, 2.938, 2.598], [6.016, 4.818, 3.8], [4.948, 5.281, 9.566], [8.102, 5.986, 5.483], [1.719, 5.133, 9.228], [3.774, 3.374, 3.418], [0.504, 2.694, 7.329], [7.934, 8.804, 0.135], [7.726, 1.007, 4.857], [2.592, 2.631, 8.93], [5.716, 3.012, 0.096], [2.511, 0.952, 6.978], [4.456, 9.174, 1.177], [8.992, 5.027, 7.801]], "Si": [[5.822, 1.755, 1.174], [5.34, 3.316, 3.731], [2.116, 3.778, 9.98], [4.846, 4.385, 0.171], [3.497, 10.431, 1.24], [7.088, 10.222, 4.529], [6.937, 2.068, 5.872], [6.189, 10.292, 7.292], [2.063, 9.407, 3.829], [0.157, 2.815, 1.438], [4.504, 6.86, 9.327], [8.7, 4.709, 6.227], [0.342, 2.974, 5.724], [9.315, 6.265, 8.761], [1.581, 1.745, 8.042], [2.231, 6.561, 4.469], [3.022, 10.169, 6.844], [6.384, 5.812, 2.525], [7.196, 8.353, 9.52], [9.338, 5.464, 1.216], [1.57, 9.985, 9.489], [2.231, 3.751, 3.627]], "Sr": [[9.742, 7.314, 4.065], [5.764, 6.881, 5.6], [9.133, 0.142, 10.378]], "Y": [[0.996, 6.947, 10.591], [9.846, 0.441, 3.538], [2.127, 6.688, 7.454], [6.419, 9.186, 1.824]]}}, "structure_relaxed_by_dft": {"cubic_cell_side_angstrom": 10.733, "positions_angstrom": {"O": [[10.189, 1.368, 1.542], [5.8, 10.238, 3.59], [2.604, 10.528, 10.601], [2.756, 9.648, 5.361], [0.839, 3.104, 0.003], [8.335, 9.537, 3.664], [4.618, 10.063, 7.222], [9.766, 3.963, 1.623], [6.126, 2.49, 2.586], [6.955, 9.674, 8.548], [4.289, 1.124, 1.286], [0.472, 9.52, 3.947], [4.325, 7.049, 7.744], [1.982, 5.346, 3.359], [8.063, 7.282, 8.634], [6.828, 9.486, 5.935], [3.402, 6.18, 5.479], [5.594, 2.585, 5.169], [2.496, 7.859, 3.501], [10.425, 6.572, 1.753], [9.401, 5.711, 10.343], [3.259, 4.042, 0.381], [0.797, 0.63, 8.916], [5.751, 7.75, 9.921], [2.552, 10.382, 2.646], [1.801, 3.419, 5.134], [2.228, 9.354, 8.063], [10.495, 1.715, 5.03], [0.468, 9.078, 10.184], [6.593, 1.118, 7.144], [6.901, 0.643, 0.838], [7.833, 3.318, 6.269], [3.032, 7.273, 9.956], [0.01, 6.934, 8.496], [5.335, 5.324, 1.397], [0.984, 6.847, 5.455], [6.258, 7.275, 3.068], [10.119, 4.304, 5.562], [7.903, 5.655, 1.925], [1.296, 2.917, 2.605], [6.047, 4.789, 3.806], [4.935, 5.313, 9.582], [8.092, 5.988, 5.553], [1.712, 5.107, 9.208], [3.783, 3.387, 3.43], [0.554, 2.716, 7.323], [7.936, 8.832, 0.094], [7.717, 1.008, 4.828], [2.628, 2.624, 8.944], [5.696, 3.013, 0.092], [2.543, 0.971, 6.963], [4.404, 9.185, 1.19], [8.985, 4.967, 7.856]], "Si": [[5.784, 1.749, 1.164], [5.352, 3.298, 3.733], [2.123, 3.769, 9.981], [4.838, 4.392, 0.17], [3.469, 10.453, 1.267], [7.096, 10.226, 4.469], [6.955, 2.059, 5.859], [6.212, 10.274, 7.244], [2.081, 9.393, 3.857], [0.171, 2.821, 1.443], [4.479, 6.888, 9.338], [8.706, 4.709, 6.27], [0.347, 3.005, 5.73], [9.317, 6.24, 8.776], [1.623, 1.755, 8.037], [2.231, 6.546, 4.449], [3.042, 10.176, 6.859], [6.391, 5.782, 2.527], [7.192, 8.337, 9.501], [9.355, 5.483, 1.241], [1.567, 10.002, 9.492], [2.235, 3.767, 3.613]], "Sr": [[9.705, 7.342, 4.119], [5.724, 6.838, 5.61], [9.061, 0.212, 10.37]], "Y": [[0.97, 6.966, 10.579], [9.901, 0.44, 3.547], [2.131, 6.594, 7.421], [6.372, 9.152, 1.778]]}}, "run_times": ["a learned potential's quench at 7 K/ps in LAMMPS, 4 melts to a run, 4 runs (399 to 401 atoms): 3,654 to 3,725 s each on 4 vCPUs (AMD EPYC).", "a learned potential's quench of 6 small cells in LAMMPS (82 atoms): 203 s on 4 vCPUs (AMD EPYC).", "r²SCAN relaxation, 6 runs (80 to 82 atoms): 26 to 73 s each on 16 vCPUs (AMD EPYC).", "r²SCAN single point, 6 runs (80 to 82 atoms): 9 to 19 s each on 16 vCPUs (AMD EPYC, Intel Xeon).", "HSE06 single point, 6 runs (80 to 82 atoms): 19 to 25 s each on 16 vCPUs (AMD EPYC)."]}